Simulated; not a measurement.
{"property": "nucleation of a metal on a surface: a small cluster, flat against heaped", "metal": "Rh", "atoms": 6, "substrate": "α-cristobalite SiO₂(101) with 2.4 OSiMe₃ and 2.4 OH per nm²", "series": ["Rh clusters on α-cristobalite SiO₂(101) with 2.4 OSiMe₃ and 2.4 OH per nm², by the number of atoms", "Clusters of 6 atoms on α-cristobalite SiO₂(101) with 2.4 OSiMe₃ and 2.4 OH per nm², by the metal", "Clusters of 6 Rh atoms, by the substrate"], "slab": "The slab was cut from the bulk crystal, with two sheets of tetrahedra. Its lowest layers are held at the bulk's places, and their cut bonds are capped with H. Its top was annealed with the learned potential PET-MAD-S 1.6, and r²SCAN+rVV10 then chose among several forms. SiMe₃ took the place of H in half of the silanols. Its cell has 160 atoms. The groups are crowded, and this is one of several ways to place them.", "method": "Plane-wave PAW DFT, with a dipole correction, a 2×2 k-mesh and 0.03 eV of Gaussian smearing, from which the energies are extrapolated to none. r²SCAN+rVV10 (cutoff 570 eV) chose the structures. PBEsol (510 eV) and rev-vdW-DF2 (510 eV) relaxed those again wherever they give a value, with no wider search. All are on r²SCAN+rVV10's lattice. HSE06+D3(BJ) (510 eV) gives single points on r²SCAN+rVV10's structures. In the DFT code each final energy had a search for lower electronic states with collinear spins, which doesn't try every magnetic order. There is no spin–orbit, zero-point or thermal term, and no vibrations were calculated. The free atom is in each method's lowest state, which needn't be the real atom's.", "search": "The learned potentials PET-MAD-S v1.6.0 and PET-OMat-S v1.0.0 (with D3) and a third one relaxed 670 random, grown and altered starts, some of them as deep as the lone adatom, and any that split or came within 4.3 Å of its periodic image was dropped. r²SCAN+rVV10 at 450 eV on a 1×1 k-mesh shifted off Γ began to relax 40 of their low structures, and went on with 10, of which 6 had the full settings. A potential also chose some of the relaxations' steps, but every structure here ends on DFT's own forces (at most 0.06 eV/Å, or 0.08 in the other relaxed methods).", "definitions": "A cluster is heaped if an atom sits on top of others, or stands over 1.2 Å above one and clearly further from the slab, so an upright one counts. Any other is called flat, and can be tilted, puckered or even three-dimensional. Either may be a saddle. One under which a bond of the slab has parted counts apart, as reacted. Reactions, alloying and defects weren't searched for. But for their difference, the energies are of the lower of flat and heaped, and a positive binding is a gain.", "known_errors": "This method missed our own marks against measurements. In r²SCAN+rVV10, dimers' binding on metals had a median error of 47% (0.09 eV; always guessing the measured median gives 34%), too strong in 6 of 14, with the right sign in 10 of 11 changes over 0.1 eV. Lone atoms' binding, nearly all on metals, had a median error of 26% (0.53 eV; always guessing the measured median gives 15%), too strong in 21 of 26, with the right sign in 48 of 62 changes over 0.1 eV. Whether the flat cluster of six is the lower gave the observed wetting in 50 of 59 pairs, and wrongly said 'wets' in 9 and 'does not wet' in 0, while guessing that metals alone are wetted gets 50. No nitride, silica or passivated face was among these. A search of twice the effort from another seed, on 25 random pairs of this sort, ended over 0.1 eV lower for 8 of 129 structures and as much higher for 1 (by at most 1.2 eV, or 11% of that one's binding against free atoms). It found 6 forms that the first hadn't, and missed 3. With a denser mesh (and a metal one layer thicker) or a wider sheet, the binding per atom of 12 clusters of four against free atoms moved by at most 0.09 eV (2%). Heaped less flat moved by at most 0.11 eV (10% of its mean size), but for one case whose new search missed the lowest heap, by 2.0 eV.", "doubts": ["Some of these results are doubtful; see the notes after them."], "note": "Its flat form's atoms differ in height by 1.5 Å, so that form isn't a level layer.", "energies_eV": {"heaped less flat, for the whole cluster (positive if flat is lower)": {"r²SCAN+rVV10": -1.85, "HSE06+D3(BJ)": -2.2}, "binding per atom, against lone adatoms": {"r²SCAN+rVV10": 1.5, "PBEsol": 1.45, "rev-vdW-DF2": 1.65, "HSE06+D3(BJ)": 1.2}, "binding of the last atom, against a lone adatom": {"r²SCAN+rVV10": 2.34, "PBEsol": 1.98, "rev-vdW-DF2": 2.29}, "energy per atom over the bulk metal": {"r²SCAN+rVV10": 2.53, "PBEsol": 2.67, "rev-vdW-DF2": 2.56}, "binding per atom, against free atoms": {"r²SCAN+rVV10": 3.26, "PBEsol": 4.01, "rev-vdW-DF2": 3.55, "HSE06+D3(BJ)": 2.69}, "binding against two clusters, of 4 and 2 atoms": {"r²SCAN+rVV10": 3.12, "rev-vdW-DF2": 2.98, "HSE06+D3(BJ)": 2.75}, "binding against two clusters, of 3 and 3 atoms": {"r²SCAN+rVV10": 3.86, "PBEsol": 4.35, "rev-vdW-DF2": 4.0}}, "agreement_on_the_sign": {"heaped less flat, for the whole cluster (positive if flat is lower)": "all 2 methods agree", "binding per atom, against lone adatoms": "all 4 methods agree"}, "changes_of_form": ["In PBEsol the flat cluster reacted with the surface.", "In rev-vdW-DF2 the flat cluster reacted with the surface."], "reacted_over_the_lowest_intact_in_r²SCAN+rVV10_eV": -0.78, "structures_in_r²SCAN+rVV10": {"surface_cell_ang": [[12.86, 0.0], [-2.05, 12.69]], "flat": {"shape": "three-dimensional", "raised_atoms": 0, "distances_between_neighbours_ang": [2.37, 2.4, 2.41, 2.41, 2.46, 2.49, 2.56, 2.61, 2.73], "each_atom's_nearest_in_the_slab_ang": ["H 1.66, O 2.08, C 2.18", "H 1.95, C 2.52", "H 2.08, C 2.65", "H 1.94, C 2.52", "H 1.97, O 2.35, O 2.43", "H 2.23, H 2.23, H 2.33, H 2.44, O 2.65, C 2.76"], "heights_over_the_clean_slab's_highest_atom_but_H_ang": [-1.97, -1.1, -0.58, -1.22, -2.11, -1.97], "largest_move_of_a_slab_atom_but_H_ang": 2.0, "bader_charge_e": 0.28, "atoms'_Hirshfeld_moments_muB": [0.0, 0.2, -0.2, -0.1, -0.5, 0.7], "moment_of_the_cell_muB": 0.0, "highest_filled_and_lowest_empty_level_on_the_mesh_from_the_vacuum_eV": [-3.43, -2.87], "binding_within_the_cluster_lifted_off_and_frozen_eV": 14.61, "binding_of_that_frozen_cluster_to_the_slab_eV": 3.1, "distance_to_its_periodic_image_ang": 7.2, "atoms_from_its_middle_ang": ["Rh 1.74 -0.40 -0.48", "Rh -0.43 -1.26 0.40", "Rh 0.41 1.29 0.91", "Rh -1.88 0.66 0.27", "Rh -0.89 2.62 -0.62", "Rh 1.06 -2.92 -0.48"], "nearest_slab_atoms_ang": ["H 2.28 -1.37 0.76", "H -3.48 0.56 -0.84", "H -2.06 -2.24 -0.04", "H -0.04 1.14 -1.60", "O 0.63 0.41 -2.03", "H 2.14 2.11 1.74", "C 3.29 -0.66 1.03", "H 2.29 -4.66 0.17", "H -0.26 -3.90 1.02", "H -2.37 -1.38 1.57", "O 0.46 4.46 -1.19", "O -2.78 3.49 -1.87", "H 3.29 -2.52 -1.39", "H 2.19 2.75 0.06", "H -4.33 0.91 0.75", "C -2.76 -2.11 0.84", "C -4.35 0.31 -0.16", "O 0.27 -3.93 -2.80", "C 2.81 2.41 0.90", "H 1.04 -5.62 -0.72", "Si 3.92 1.00 0.41", "C 2.11 -5.47 -0.58", "O 4.14 0.93 -1.24", "H -2.67 4.61 0.43", "H 4.03 -1.45 0.90", "H 2.53 -5.15 -1.54", "H 3.09 -0.56 2.10", "H -3.23 4.25 -1.49", "H 0.72 4.13 1.92", "H -2.81 -3.07 1.36", "H -0.84 4.86 1.61", "C -0.58 -4.89 1.43", "Si 0.51 -0.23 -3.51", "O 1.39 -1.58 -3.54", "Si -4.41 -1.53 0.16", "O 4.16 -2.81 -1.78", "Si 0.66 4.66 -2.80", "H 0.33 -5.46 1.63", "O -2.35 1.57 -3.49", "Si 1.23 -3.15 -3.86"]}, "heaped": {"shape": "three-dimensional", "raised_atoms": 2, "distances_between_neighbours_ang": [2.47, 2.48, 2.49, 2.51, 2.55, 2.57, 2.57, 2.58, 2.58, 2.58, 2.58, 2.6], "each_atom's_nearest_in_the_slab_ang": ["H 2.35", "H 2.01, C 2.48", "O 2.28, H 2.39", "H 2.05, H 2.08, C 2.46", "H 2.06, H 2.18, C 2.54", "H 2.34"], "heights_over_the_clean_slab's_highest_atom_but_H_ang": [0.8, -1.61, -1.93, -0.89, -0.21, 0.49], "largest_move_of_a_slab_atom_but_H_ang": 2.79, "bader_charge_e": 0.17, "atoms'_Hirshfeld_moments_muB": [1.5, 1.1, 1.4, 1.1, 1.1, 1.5], "moment_of_the_cell_muB": 8.0, "highest_filled_and_lowest_empty_level_on_the_mesh_from_the_vacuum_eV": [-3.04, -2.71], "binding_within_the_cluster_lifted_off_and_frozen_eV": 16.98, "binding_of_that_frozen_cluster_to_the_slab_eV": 2.58, "distance_to_its_periodic_image_ang": 9.2, "atoms_from_its_middle_ang": ["Rh -1.04 -0.32 1.36", "Rh -1.42 0.05 -1.05", "Rh 1.04 0.35 -1.37", "Rh 0.17 -1.84 -0.33", "Rh -0.16 1.84 0.35", "Rh 1.42 -0.08 1.04"], "nearest_slab_atoms_ang": ["H -3.29 0.36 -0.37", "H 1.45 -3.32 0.28", "H 0.65 3.61 -0.34", "H 1.20 -3.18 -1.55", "H 1.52 2.98 1.15", "O 2.73 -0.21 -2.79", "H 3.04 1.02 -0.23", "H -2.66 -1.91 0.71", "H -0.83 2.32 -1.93", "H -0.91 -3.98 0.11", "C 1.82 -3.61 -0.73", "C -3.89 0.16 -1.30", "H -3.55 0.80 -2.13", "C 1.55 3.73 0.33", "H -3.83 -0.89 -1.59", "H 3.60 -0.19 -2.38", "H 2.81 -3.17 -0.84", "O -1.44 -1.34 -3.72", "O -0.26 0.99 -4.30", "C -1.56 -4.64 -0.49", "C 3.82 1.80 -0.29", "H 1.47 4.72 0.77", "O -1.06 2.95 -2.67"]}, "reacted": {"shape": "three-dimensional", "distances_between_neighbours_ang": [2.44, 2.46, 2.49, 2.49, 2.5, 2.55, 2.59, 2.59, 2.66, 2.7, 2.72], "each_atom's_nearest_in_the_slab_ang": ["H 1.58, C 2.08, O 2.15", "H 1.71, C 2.55, C 2.72", "H 2.32, H 2.49", "H 1.70, C 2.45", "H 1.68, C 2.05, O 2.30", "H 1.72, O 2.22, O 2.42"], "heights_over_the_clean_slab's_highest_atom_but_H_ang": [-1.31, -0.84, -0.08, -1.11, -1.69, -2.49], "slab_bonds_parted": {"C–H": 2, "H–O": 1}, "largest_move_of_a_slab_atom_but_H_ang": 1.3, "bader_charge_e": 1.55, "atoms'_Hirshfeld_moments_muB": [0.0, 0.6, 0.7, -0.1, 0.5, 0.2], "moment_of_the_cell_muB": 2.0, "highest_filled_and_lowest_empty_level_on_the_mesh_from_the_vacuum_eV": [-3.85, -3.19], "distance_to_its_periodic_image_ang": 8.4, "atoms_from_its_middle_ang": ["Rh 2.12 -0.89 -0.06", "Rh 0.11 -2.20 0.41", "Rh 0.14 0.17 1.18", "Rh -2.07 0.73 0.15", "Rh -0.12 2.33 -0.44", "Rh -0.19 -0.14 -1.24"], "nearest_slab_atoms_ang": ["H 2.19 -0.88 1.52", "H -1.44 2.25 0.59", "H -0.62 -1.79 -1.07", "H -2.82 -0.80 -0.82", "H 0.32 -3.93 -0.67", "C 1.13 2.87 1.10", "C 3.81 -2.10 -0.01", "H -1.54 -3.55 0.54", "H 2.94 1.02 -0.60", "O 1.71 -0.79 -2.17", "H -3.75 -0.51 0.76", "H 0.68 -4.27 1.10", "O 1.84 3.01 -1.45", "H -2.01 -2.14 1.55", "O -1.70 2.45 -2.24", "O -1.03 0.22 -3.47", "C -3.79 -0.96 -0.25", "H 1.73 2.06 1.53", "H 3.67 -2.72 -0.90", "C 0.75 -4.65 0.06", "C 3.94 0.99 -0.15", "H 0.58 3.36 1.90", "C -2.35 -3.10 1.14", "H 3.92 -2.73 0.87", "Si 4.90 -0.63 -0.12", "Si 2.14 3.94 -0.04", "H -2.16 3.29 -2.15", "H -4.61 -0.53 -0.83", "H 3.86 1.39 0.86", "H -1.90 4.27 1.20", "H 1.81 -4.75 -0.18", "Si -1.11 -1.31 -4.09", "H 0.49 5.62 -0.89", "O -2.03 -2.22 -3.15", "Si 1.84 -1.55 -3.55"]}}, "states_in_HSE06+D3(BJ)": {"flat": {"moment_of_the_cell_muB": 0.0, "highest_filled_and_lowest_empty_level_on_the_mesh_from_the_vacuum_eV": [-3.78, -2.41]}, "heaped": {"moment_of_the_cell_muB": 8.0, "highest_filled_and_lowest_empty_level_on_the_mesh_from_the_vacuum_eV": [-3.54, -2.26]}, "clean slab": {"band_edges_from_the_vacuum_on_a_2x2_mesh_through_Gamma_eV": [-7.51, -0.78]}, "D3's_part_of_heaped_less_flat_which_can_jump_with_coordination_eV": 0.37}, "lone_adatom": {"binding_against_the_free_atom_eV": {"r²SCAN+rVV10": 1.76, "PBEsol": 2.56, "rev-vdW-DF2": 1.9, "HSE06+D3(BJ)": 1.49}, "in_r²SCAN+rVV10": {"each_atom's_nearest_in_the_slab_ang": ["H 1.83, H 2.07, O 2.20, C 2.26, Si 2.35, C 2.44"], "heights_over_the_clean_slab's_highest_atom_but_H_ang": [-1.98], "largest_move_of_a_slab_atom_but_H_ang": 0.59, "bader_charge_e": 0.02, "atoms'_Hirshfeld_moments_muB": [0.8], "moment_of_the_cell_muB": 1.0, "highest_filled_and_lowest_empty_level_on_the_mesh_from_the_vacuum_eV": [-3.97, -2.27]}}, "free_atom's_unpaired_electrons": {"r²SCAN+rVV10": 3.0, "PBEsol": 3.0, "rev-vdW-DF2": 3.0, "HSE06+D3(BJ)": 3.0}, "bulk_metal_cohesive_energy_eV": {"r²SCAN+rVV10": 5.79, "PBEsol": 6.67, "rev-vdW-DF2": 6.11}, "clean_slab_in_r²SCAN+rVV10": {"band_edges_from_the_vacuum_on_a_2x2_mesh_through_Gamma_eV": [-6.86, -0.93]}, "other_runs": "Those of the lone adatom, the clean slab and the other references are in this pair's record of two atoms, and each smaller cluster's in its own.", "notes_on_the_results": {"doubts": ["The lone adatom lies 2.0 Å below the slab's highest atom but H, and so in the surface or a hollow of it.", "Under the flat cluster of 5, a slab atom over 4.5 Å away moved by 1.0 Å, so its energy may include a change of the surface itself.", "An atom of the flat cluster of 5 lies 2.3 Å below the slab's highest atom but H, and so in the surface or a hollow of it.", "Under the heaped cluster of 5, a slab atom over 4.5 Å away moved by 0.8 Å, so its energy may include a change of the surface itself.", "An atom of the heaped cluster of 5 lies 1.9 Å below the slab's highest atom but H, and so in the surface or a hollow of it.", "Under the flat cluster, a slab atom over 4.5 Å away moved by 0.9 Å, so its energy may include a change of the surface itself.", "An atom of the flat cluster lies 2.1 Å below the slab's highest atom but H, and so in the surface or a hollow of it.", "Under the heaped cluster, a slab atom over 4.5 Å away moved by 2.8 Å, so its energy may include a change of the surface itself.", "An atom of the heaped cluster lies 1.9 Å below the slab's highest atom but H, and so in the surface or a hollow of it.", "In r²SCAN+rVV10 the lone adatom has sunk into the surface, while 3 of the 6 atoms of the cluster that the energies use lie over 1.5 Å higher. So its bindings against lone adatoms include the cost of bringing those up, and don't say how atoms bind when they meet on top of the surface.", "The lowest cluster of 2 lies at another depth than this size's, by over 1.5 Å. So a binding that counts from such a one includes a change of place, and can be large and of either sign.", "With 1, 2, 3, 4, 5 and 6 Rh a reacted structure lies lower in r²SCAN+rVV10, so the intact ones that the energies use are only metastable."]}, "run_times": ["relaxations with a learned potential, and not DFT, 4 runs (166 atoms): 2 to 60 s each on one shared H100.", "search for a cluster's structures on the learned potential PET-MAD-S v1.6.0 (166 atoms): 2,403 s on 8 vCPUs (Intel Xeon).", "search for a cluster's structures on the learned potential PET-OMat-S v1.0.0 (166 atoms): 2,490 s on 8 vCPUs (Intel Xeon).", "r²SCAN+rVV10 points of a first look at a cluster, in the DFT code, 6 runs (166 atoms): 354 to 799 s each on 8 vCPUs (AMD EPYC, AMD EPYC 9755, Intel Xeon).", "r²SCAN+rVV10 points of a first look at a cluster (first steps chosen on PET-MAD-S v1.6.0, corrected to them), in the DFT code, 11 runs (166 atoms): 224 to 1,133 s each on 8 vCPUs (AMD EPYC, Intel Xeon).", "r²SCAN+rVV10 points of a first look at a cluster (first steps chosen on PET-OMat-S v1.0.0, corrected to them), in the DFT code, 10 runs (166 atoms): 255 to 785 s each on 8 vCPUs (AMD EPYC, AMD EPYC 9755, Intel Xeon).", "r²SCAN+rVV10 points that relax a cluster (first steps chosen on PET-MAD-S v1.6.0, corrected to them), in the DFT code, 4 runs (166 atoms): 159 to 1,347 s each on 8 vCPUs (AMD EPYC, Intel Xeon).", "r²SCAN+rVV10 points that relax a cluster, in the DFT code, 3 runs (166 atoms): 355 to 470 s each on 8 vCPUs (AMD EPYC).", "r²SCAN+rVV10 points that relax a cluster (first steps chosen on PET-OMat-S v1.0.0, corrected to them), in the DFT code, 2 runs (166 atoms): 382 to 531 s each on 8 vCPUs (AMD EPYC).", "r²SCAN+rVV10 points that relax a cluster, with the search for lower states (first steps chosen on PET-MAD-S v1.6.0, corrected to them), in the DFT code, 4 runs (166 atoms): 1,019 to 2,910 s each on 16 vCPUs (AMD EPYC, Intel Xeon).", "r²SCAN+rVV10 points that relax a cluster, with the search for lower states (first steps chosen on PET-OMat-S v1.0.0, corrected to them), in the DFT code (166 atoms): 849 s on 16 vCPUs (AMD EPYC).", "search for a cluster's structures at the lone adatom's depth, on the learned potential PET-MAD-S v1.6.0, 3 runs (166 atoms): 613 to 1,187 s each on 16 vCPUs (AMD EPYC, Intel Xeon).", "search for a cluster's structures at the lone adatom's depth, on the learned potential PET-OMat-S v1.0.0, 3 runs (166 atoms): 346 to 638 s each on 16 vCPUs (AMD EPYC).", "r²SCAN+rVV10 points that relax a cluster, with the search for lower states, in the DFT code (166 atoms): 1,459 s on 16 vCPUs (AMD EPYC).", "r²SCAN+rVV10 points of a first look at a cluster (first steps chosen on PET-MAD-S v1.6.0, corrected to them), in the DFT code, 6 runs (166 atoms): 28 to 36 s each on one H100.", "r²SCAN+rVV10 points of a first look at a cluster (first steps chosen on PET-OMat-S v1.0.0, corrected to them), in the DFT code, 6 runs (166 atoms): 26 to 60 s each on one H100.", "r²SCAN+rVV10 points that relax a cluster (first steps chosen on PET-MAD-S v1.6.0, corrected to them), in the DFT code (166 atoms): 37 s on one H100.", "r²SCAN+rVV10 points that relax a cluster, with the search for lower states (first steps chosen on PET-MAD-S v1.6.0, corrected to them), in the DFT code (166 atoms): 120 s on one H100.", "PBEsol points that relax a cluster, with the search for lower states (first steps chosen on PET-MAD-S v1.6.0, corrected to them), in the DFT code (166 atoms): 713 s on 16 vCPUs (AMD EPYC).", "rev-vdW-DF2 points that relax a cluster, with the search for lower states (first steps chosen on PET-MAD-S v1.6.0, corrected to them), in the DFT code (166 atoms): 2,142 s on 16 vCPUs (Intel Xeon).", "HSE06+D3(BJ) single point of a cluster on its slab, with the search for lower states, in the DFT code (166 atoms): 417 s on one H100.", "r²SCAN+rVV10 single points of a cluster lifted off its slab, with the search for lower states, in the DFT code, 2 runs (6 atoms): 691 to 1,711 s each on 8 vCPUs (AMD EPYC 9755, Intel Xeon).", "PBEsol points that relax a cluster, with the search for lower states (first steps chosen on PET-OMat-S v1.0.0, corrected to them), in the DFT code (166 atoms): 1,313 s on 16 vCPUs (Intel Xeon).", "rev-vdW-DF2 points that relax a cluster, with the search for lower states (first steps chosen on PET-OMat-S v1.0.0, corrected to them), in the DFT code (166 atoms): 1,128 s on 16 vCPUs (AMD EPYC).", "HSE06+D3(BJ) single point of a cluster on its slab, with the search for lower states, in the DFT code (166 atoms): 13,351 s on 32 vCPUs (Intel Xeon)."]}